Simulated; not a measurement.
{"formula": "BaSnSi2O6", "space_group": "Cmcm", "property": "elastic stiffness", "method": {"name": "r²SCAN, from the stresses under strains of about 1% with the atoms relaxed, at 0 K", "program": "dft", "known_error": "In our tests of r²SCAN on semiconductors and insulators without moments, the bulk modulus was typically 6% from the measured one (167 crystals), and the shear modulus 4%, mostly too high (57)."}, "notes": ["The constants are the independent ones, in Voigt's notation, with x along a and y in the plane of a and b.", "The first three moduli are a polycrystal's, as Hill's means of Reuss's and Voigt's bounds, and they give the sound speeds and the Debye temperature. The hydrostatic bulk modulus is a single crystal's, in the limit of zero pressure. The minimum conductivity is Cahill's estimate of what vibrations alone would carry in the same solid fully disordered, at high temperature, and isn't the crystal's.", "An elastically stable crystal can still have unstable vibrations.", "The values leave out spin–orbit coupling.", "The remaining notes are on the crystal's structure and ground state.", "The gap in r²SCAN is typically 20 to 30% too narrow, by our tests."], "values": {"bulk_modulus_GPa": 79.2, "shear_modulus_GPa": 43.6, "young_modulus_GPa": 111, "poisson_ratio": 0.27, "elastically_stable": true, "elastic_constants_GPa": {"C11": 186, "C12": 30.4, "C13": 44.8, "C22": 123, "C23": 30.2, "C33": 218, "C44": 37.6, "C55": 37.1, "C66": 23.5}, "density_g_per_cm3": 4.48, "hydrostatic_bulk_modulus_GPa": 76.5, "bulk_modulus_bounds_GPa": [76.5, 81.9], "shear_modulus_bounds_GPa": [39.6, 47.7], "universal_anisotropy_index": 1.1, "bulk_over_shear_modulus": 1.81, "young_moduli_along_x_y_z_GPa": [172, 115, 202], "linear_compressibilities_along_x_y_z_per_TPa": [3.6, 6.53, 2.95], "longitudinal_sound_speed_km_per_s": 5.54, "transverse_sound_speed_km_per_s": 3.12, "mean_sound_speed_km_per_s": 3.47, "debye_temperature_K": 418, "minimum_lattice_thermal_conductivity_W_per_m_K": 1.1}, "structure": {"cell": {"a": 5.435, "b": 15.449, "c": 7.205}, "sites": [["Ba", "4c", 0, 0.2851, 0.25], ["Sn", "4c", 0, 0.5792, 0.25], ["Si", "8f", 0, 0.104, 0.5268], ["O", "4a", 0, 0, 0], ["O", "4c", 0, 0.8727, 0.25], ["O", "16h", 0.2463, 0.147, 0.057]], "relaxed_in": "r²SCAN", "starting_structure": "a guess, made by putting other elements into another crystal's structure, and relaxing or resizing it with learned potentials"}, "ground_state": {"method": "r²SCAN", "program": "dft", "energy_above_hull_meV_per_atom": 1, "magnetic_order": "none"}, "run_times": {"this_property": ["r²SCAN relaxation in a fixed cell for the elastic constants, 7 runs (20 atoms, 72 k-points): from 14 s (4 steps) to 29 s (6 steps) on 16 vCPUs (AMD EPYC), summing to 2.4 min."]}}